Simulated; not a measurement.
{"series": "Adsorption of the methylchlorosilanes on Si₀.₅Ge₀.₅(100)-(2×1), with one H on each dimer atom, beyond DFT", "what_changes": "the number of Cl", "about": "These values are gathered from the members' own records, and the series may have further members that aren't given here. A pair of members is compared in the methods that have both. The methods disagree on it if two put it in opposite orders, each by more than any stated margin, and it's otherwise too close to tell if one is within that margin. Signs are counted likewise. A percentage is null where the mean size is within the margin. Agreement between methods doesn't show that they're right.", "quantities": [{"quantity": "adsorption energy, in eV", "methods_and_checks": ["Plane-wave PAW DFT, with one adsorbate in a periodic slab's cell. A learned potential proposed the poses, r²SCAN+rVV10 relaxed the best, and the other functionals took its lowest structure, which they relaxed again on metals and left as it was elsewhere, so another form may be lower in them. Each value is for the lowest structure found in which the adsorbate stays whole, counted from the clean slab and the free adsorbate, and is negative for binding. A member that reacted in every start, or in effect in its lowest structure, is missing. Reactions weren't searched for and no barrier was calculated, so a member with no remark on a lower product may be only metastable too. Members can also differ in their cell, as each one's coverage shows, and unlike surfaces in their slab's thickness and in how fully they're ended. The methods beyond DFT are single points on r²SCAN+rVV10's structures. The RPA takes the whole slab and PBEsol's orbitals, and rSE adds renormalised single excitations. A CCSD(T)-corrected value is RPA+rSE's on the slab, or failing that r²SCAN+rVV10's, plus CCSD(T)'s difference from it on a capped cluster."], "members": [{"member": "SiMe3Cl", "note": "0.8 per nm²; no bond to the surface; in r²SCAN+rVV10 its class is unchecked against measurements; in RPA+rSE its class is unchecked against measurements", "RPA+rSE": -0.33, "RPA": -0.26, "r²SCAN+rVV10": -0.33, "rev-vdW-DF2": -0.32, "RPBE-D3": -0.34, "HSE06-D3": -0.45, "ωB97M-V": -0.41}, {"member": "SiCl4", "note": "0.8 per nm²; no bond to the surface; in r²SCAN+rVV10 its class is unchecked against measurements; in RPA+rSE its class is unchecked against measurements", "RPA+rSE": -0.35, "RPA": -0.28, "r²SCAN+rVV10": -0.32, "rev-vdW-DF2": -0.3, "RPBE-D3": -0.31, "HSE06-D3": -0.49, "ωB97M-V": -0.43}], "agreement": {"margin": 0.05, "all methods": {"on_each_member's_sign": {"agree": 2, "disagree": 0}, "on_each_pair's_order": {"agree": 0, "disagree": 0, "too_close_to_tell": 1}}, "RPA against RPA+rSE": {"on_each_member's_sign": {"agree": 2, "disagree": 0}, "on_each_pair's_order": {"agree": 0, "disagree": 0, "too_close_to_tell": 1}, "mean_difference": 0.07, "mean_absolute_difference_as_percent_of_the_mean_size": 20.6, "mean_absolute_difference_in_changes_between_members_as_percent_of_their_mean_size": null}, "r²SCAN+rVV10 against RPA+rSE": {"on_each_member's_sign": {"agree": 2, "disagree": 0}, "on_each_pair's_order": {"agree": 0, "disagree": 0, "too_close_to_tell": 1}, "mean_difference": 0.015, "mean_absolute_difference_as_percent_of_the_mean_size": 4.4, "mean_absolute_difference_in_changes_between_members_as_percent_of_their_mean_size": null}, "rev-vdW-DF2 against RPA+rSE": {"on_each_member's_sign": {"agree": 2, "disagree": 0}, "on_each_pair's_order": {"agree": 0, "disagree": 0, "too_close_to_tell": 1}, "mean_difference": 0.03, "mean_absolute_difference_as_percent_of_the_mean_size": 8.8, "mean_absolute_difference_in_changes_between_members_as_percent_of_their_mean_size": null}, "RPBE-D3 against RPA+rSE": {"on_each_member's_sign": {"agree": 2, "disagree": 0}, "on_each_pair's_order": {"agree": 0, "disagree": 0, "too_close_to_tell": 1}, "mean_difference": 0.015, "mean_absolute_difference_as_percent_of_the_mean_size": 7.4, "mean_absolute_difference_in_changes_between_members_as_percent_of_their_mean_size": null}, "HSE06-D3 against RPA+rSE": {"on_each_member's_sign": {"agree": 2, "disagree": 0}, "on_each_pair's_order": {"agree": 0, "disagree": 0, "too_close_to_tell": 1}, "mean_difference": -0.13, "mean_absolute_difference_as_percent_of_the_mean_size": 38.2, "mean_absolute_difference_in_changes_between_members_as_percent_of_their_mean_size": null}, "ωB97M-V against RPA+rSE": {"on_each_member's_sign": {"agree": 2, "disagree": 0}, "on_each_pair's_order": {"agree": 0, "disagree": 0, "too_close_to_tell": 1}, "mean_difference": -0.08, "mean_absolute_difference_as_percent_of_the_mean_size": 23.5, "mean_absolute_difference_in_changes_between_members_as_percent_of_their_mean_size": null}}}]}